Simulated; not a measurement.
{"series": "Adsorption of the methylaluminium chlorides on bare Cu₂O(111), beyond DFT", "what_changes": "the number of Cl", "about": "These values are gathered from the members' own records, and the series may have further members that aren't given here. A pair of members is compared in the methods that have both. The methods disagree on it if two put it in opposite orders, each by more than any stated margin, and it's otherwise too close to tell if one is within that margin. Signs are counted likewise. A percentage is null where the mean size is within the margin. Agreement between methods doesn't show that they're right.", "quantities": [{"quantity": "adsorption energy, in eV", "methods_and_checks": ["Plane-wave PAW DFT, with one adsorbate in a periodic slab's cell. A learned potential proposed the poses, r²SCAN+rVV10 relaxed the best, and the other functionals took its lowest structure, which they relaxed again on metals and left as it was elsewhere, so another form may be lower in them. Each value is for the lowest structure found in which the adsorbate stays whole, counted from the clean slab and the free adsorbate, and is negative for binding. A member that reacted in every start, or in effect in its lowest structure, is missing. Reactions weren't searched for and no barrier was calculated, so a member with no remark on a lower product may be only metastable too. Members can also differ in their cell, as each one's coverage shows, and unlike surfaces in their slab's thickness and in how fully they're ended. The methods beyond DFT are single points on r²SCAN+rVV10's structures. The RPA takes the whole slab and PBEsol's orbitals, and rSE adds renormalised single excitations. A CCSD(T)-corrected value is RPA+rSE's on the slab, or failing that r²SCAN+rVV10's, plus CCSD(T)'s difference from it on a capped cluster."], "members": [{"member": "AlMe3", "note": "0.8 per nm²; C bonded to the surface's Cu at 1.94 Å; counted from another form of the clean slab, 0.12 eV below its first in r²SCAN+rVV10; counted from the monomer, though its vapour can be largely dimers; the search also met a lower product of a reaction, at -4.03 eV in r²SCAN+rVV10; in r²SCAN+rVV10 its class is unchecked against measurements; in RPA+rSE its class is unchecked against measurements", "RPA+rSE": -2.56, "RPA": -2.18, "r²SCAN+rVV10": -2.42, "rev-vdW-DF2": -2.08, "RPBE-D3": -2.35, "HSE06-D3": -2.68, "ωB97M-V": -2.63}, {"member": "AlMe2Cl", "note": "0.8 per nm²; Cl bonded to the surface's Cu at 2.20 Å; counted from a metastable form of the clean slab; counted from the monomer, though its vapour can be largely dimers; the search also met a lower product of a reaction, at -3.92 eV in r²SCAN+rVV10; in r²SCAN+rVV10 its class is unchecked against measurements; in RPA+rSE its class is unchecked against measurements", "RPA+rSE": -3.06, "RPA": -2.74, "r²SCAN+rVV10": -2.81, "rev-vdW-DF2": -2.51, "RPBE-D3": -2.5, "HSE06-D3": -3.25, "ωB97M-V": -3.3}, {"member": "AlCl3", "note": "0.8 per nm²; Cl bonded to the surface's Cu at 2.21 Å; counted from a metastable form of the clean slab; counted from the monomer, though its vapour can be largely dimers; in r²SCAN+rVV10 its class is unchecked against measurements; its own record has a doubt; in RPA+rSE its class is unchecked against measurements", "RPA+rSE": -3.83, "RPA": -3.37, "r²SCAN+rVV10": -3.43, "rev-vdW-DF2": -3.1, "RPBE-D3": -3.04, "HSE06-D3": -3.93, "ωB97M-V": -3.89}], "agreement": {"margin": 0.05, "all methods": {"on_each_member's_sign": {"agree": 3, "disagree": 0}, "on_each_pair's_order": {"agree": 3, "disagree": 0}}, "RPA against RPA+rSE": {"on_each_member's_sign": {"agree": 3, "disagree": 0}, "on_each_pair's_order": {"agree": 3, "disagree": 0}, "mean_difference": 0.387, "mean_absolute_difference_as_percent_of_the_mean_size": 12.3, "mean_absolute_difference_in_changes_between_members_as_percent_of_their_mean_size": 11.0}, "r²SCAN+rVV10 against RPA+rSE": {"on_each_member's_sign": {"agree": 3, "disagree": 0}, "on_each_pair's_order": {"agree": 3, "disagree": 0}, "mean_difference": 0.263, "mean_absolute_difference_as_percent_of_the_mean_size": 8.4, "mean_absolute_difference_in_changes_between_members_as_percent_of_their_mean_size": 20.5}, "rev-vdW-DF2 against RPA+rSE": {"on_each_member's_sign": {"agree": 3, "disagree": 0}, "on_each_pair's_order": {"agree": 3, "disagree": 0}, "mean_difference": 0.587, "mean_absolute_difference_as_percent_of_the_mean_size": 18.6, "mean_absolute_difference_in_changes_between_members_as_percent_of_their_mean_size": 19.7}, "RPBE-D3 against RPA+rSE": {"on_each_member's_sign": {"agree": 3, "disagree": 0}, "on_each_pair's_order": {"agree": 3, "disagree": 0}, "mean_difference": 0.52, "mean_absolute_difference_as_percent_of_the_mean_size": 16.5, "mean_absolute_difference_in_changes_between_members_as_percent_of_their_mean_size": 45.7}, "HSE06-D3 against RPA+rSE": {"on_each_member's_sign": {"agree": 3, "disagree": 0}, "on_each_pair's_order": {"agree": 3, "disagree": 0}, "mean_difference": -0.137, "mean_absolute_difference_as_percent_of_the_mean_size": 4.3, "mean_absolute_difference_in_changes_between_members_as_percent_of_their_mean_size": 7.1}, "ωB97M-V against RPA+rSE": {"on_each_member's_sign": {"agree": 3, "disagree": 0}, "on_each_pair's_order": {"agree": 3, "disagree": 0}, "mean_difference": -0.123, "mean_absolute_difference_as_percent_of_the_mean_size": 3.9, "mean_absolute_difference_in_changes_between_members_as_percent_of_their_mean_size": 14.2}}}]}